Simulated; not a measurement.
{"property": "local vibrational modes of a defect", "host": "β-Si₃N₄", "formula": "Si3N4", "defect": "N on a site of Si", "symbol": "N_Si", "charge": "+1", "space_group_of_the_host": "P6_3/m", "series": ["Local modes of an atom on a site of Si in β-Si₃N₄", "Local modes of N_Si in β-Si₃N₄, by charge", "Local modes of N_Si(+1) across hosts"], "method": "Every value is calculated by DFT, and not measured, in the plane-wave PAW program VASP 6.6.1, and is in the meta-GGA r²SCAN unless it's under another method's name. The cell has 84 sites, on the lattice of r²SCAN in our DFT code, with one mean-value k-point, a cutoff of 500 eV and the PAW files N_GW_new and Si. Its charge has a uniform background, and its forces no correction for that. Each run began with a rough one in PBEsol, from neutral atoms, whose mismatch in charge can set off a BRMIX warning there. The form and spin that it starts from were the lowest at this charge in HSE06, in a search of many sites, shapes and spins in our DFT code, in which this charge is stable for some Fermi levels. That leaves out states whose carrier spreads into the host's bands. Such a search misses a lower form in about 4% of cases. r²SCAN relaxed that start, and moved the light atom (N#1) by ±0.02 Å along three axes. The other force constants began as the perfect supercell's in r²SCAN, with guessed springs for new bonds. Those that a local mode needs were then calculated, by further moves along it, until at least 95% of it lay along calculated moves. That analysis is by our own code. To compare methods, the screened hybrid HSE06 and the GGAs PBEsol and RPBE were each set to relax the defect in that cell, and to move it there along the highest of those modes, up to three (only the highest of a degenerate set), allowing for a small change in their shape. All keep that one lattice. Each method's own would change its values. There is no dispersion term, spin–orbit coupling, temperature or zero-point expansion of the lattice.", "lab_check": "For modes of heavier atoms, r²SCAN passed a check against 45 measured lines in semiconductors, with none in an oxide. It found no mode for one. Its harmonic values of the rest were 2.0% off on average and 9% at worst, and its changes between defects in one host were 8% off, with the right sign in 269 of the 270 that were over 3%. HSE06 was about 2% off, and PBEsol and RPBE 3 to 4% too low. Over both H and heavier atoms, 45 isotope shifts were 4.6% off. Most of the measured lines were read in abstracts, reviews and tables, and no mode in a gap of the host's bands was among them.", "known_error": "In 95 defects in oxides, nitrides and other crystals with wide gaps, a cell of about twice this size changed local modes by 0.5% on average and 2.6% at most, but for one that relaxed otherwise. A 2×2×2 k-mesh changed those of about 120 defects by 0.2% on average and 3% at most. Harder PAW files at 950 eV changed 115 defects' modes by 0.5% on average and 7% at most. Moving every atom changed three defects' by at most 0.2%. A mode near a band's edge can count as local in one cell and not in another, and one can be missed if it's weakly localised, above all in a gap, or if it lies mostly on a displaced neighbour. Under 1,000 cm⁻¹ HSE06's values, which come from its forces, are now and then rough. ", "definitions": "A local mode here lies outside the perfect crystal's phonon bands (over 1% above their top, or in a gap and 2.5% clear of them), and has at least 30% of its kinetic energy on the light atoms and their neighbours. The defect's other atoms may have modes of their own, which are given apart, and only where they were calculated and lie over 2% above the bands. The point group is that of the atoms within about 3 Å of the defect, to 0.05 Å. Modes that it makes degenerate are given as one, at their mean, since the cell's shape and its k-points can split them, and can lower the point group too. Wavenumbers are harmonic unless they're called anharmonic, and are for each element's commonest isotope. Whether a mode shows in infrared absorption or Raman scattering isn't calculated. A light atom's force constants and own wavenumbers are with every other atom held, along its three principal axes, and aren't lines of a spectrum. Its quartiles are those of the wavenumbers among which its kinetic energy along that axis is shared once all atoms move. Inside the host's bands these are rough, since they rest mostly on the perfect crystal's force constants, and are no sharp lines. A small v is a vacancy.", "structure_in_r²SCAN": {"shape": "One N lies on a 4-fold site of Si, with 4 N at 1.51 to 1.55 Å.", "point_group": "Cs", "atoms_Å": {"N#1": "0.000 0.000 0.000", "N#2": "1.226 -0.886 0.002", "N#3": "-1.220 -0.925 -0.003", "N#4": "-0.030 0.866 -1.279", "N#5": "-0.040 0.869 1.278"}, "largest_force_left_eV/Å": 0.008}, "electrons_in_r²SCAN": {"net_spin_μB": 0, "least_gap_within_one_spin_at_the_k_point_eV": 2.66, "energies_of_other_net_spins_above_it_unrelaxed_eV": {"2 μB": 2.81}}, "top_of_the_host's_phonon_bands_in_r²SCAN": "1121 cm⁻¹, from the force constants of a perfect cell of 168 sites. Those lack the long-range field of the longest longitudinal optical waves, which may lie higher, or in a gap. Without that field a gap among the optical bands can also close, and a mode in it then isn't listed.", "local_modes": [{"r²SCAN_wavenumber_cm⁻¹": 806, "degeneracy": 1, "lies": "in the gap between the host's phonon bands, from 735 to 854 cm⁻¹", "motion": "It's mostly a motion of other atoms, with under a tenth of its kinetic energy on N#1.", "shares_of_its_kinetic_energy": {"N#3": 0.24, "N#2": 0.18, "N#5": 0.14, "N#4": 0.13}, "moves_for_a_longest_of_1": {"N#1": "0.04 0.11 0.00", "N#2": "0.70 -0.53 0.01", "N#3": "-0.85 -0.52 -0.05", "N#4": "-0.02 0.30 -0.67", "N#5": "-0.01 0.27 0.70"}, "changes_of_bonds_with_those_moves": {"N#1–N#2": 0.91, "N#1–N#3": 1.09, "N#1–N#4": 0.67, "N#1–N#5": 0.67}, "by_method_cm⁻¹": {"r²SCAN": 806, "HSE06": 843, "PBEsol": 820, "RPBE": 811}, "methods'_range_as_%_of_their_mean": 4.4}], "light_atoms_in_r²SCAN": [{"atom": "N#1", "neighbours_Å": {"N#2": 1.513, "N#3": 1.531, "N#4": 1.545, "N#5": 1.546}, "principal_axes": [{"axis": "0.36 0.36 0.86", "force_constant_eV/Å²": 21.9, "own_wavenumber_cm⁻¹": 652, "quartiles_cm⁻¹": [480, 620, 680]}, {"axis": "0.57 0.64 -0.51", "force_constant_eV/Å²": 21.8, "own_wavenumber_cm⁻¹": 651, "quartiles_cm⁻¹": [470, 620, 680]}, {"axis": "0.73 -0.68 -0.02", "force_constant_eV/Å²": 18.3, "own_wavenumber_cm⁻¹": 595, "quartiles_cm⁻¹": [380, 590, 710]}]}], "bonds_by_method_Å": {"mean from N#1 to N#2, N#3, N#4 and N#5": {"r²SCAN": 1.534, "HSE06": 1.514, "PBEsol": 1.515, "RPBE": 1.529}}, "host_crystal": {"primitive_cell_Å": ["0.0000 0.0000 -2.9061", "3.8027 -6.5865 0.0000", "-7.6055 0.0000 0.0000"], "supercell_matrices": {"84 sites": [[2, 1, 0], [2, -1, -1], [-2, 0, -1]]}}, "run_times": ["r²SCAN relaxation, force constants and local modes, in VASP, in the small cell (84 atoms): 1,349 s on 16 vCPUs (AMD EPYC).", "HSE06 relaxation and displacements, in VASP, in the small cell (84 atoms): 655 s on 16 vCPUs (Intel Xeon).", "PBEsol relaxation and displacements, in VASP, in the small cell (84 atoms): 221 s on 16 vCPUs (AMD EPYC).", "RPBE relaxation and displacements, in VASP, in the small cell (84 atoms): 256 s on 16 vCPUs (AMD EPYC).", "r²SCAN single point at another spin, in VASP, in the small cell (84 atoms): 102 s on 16 vCPUs (Intel Xeon)."]}